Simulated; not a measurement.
{"reaction": "Rh(C2H4)(acac) + CH3OH → RhH(C2H4)(CH3O)(acac)", "what": "Oxidative addition in the gas: the metal inserts into the O–H bond of CH3OH.", "abbreviations": {"acac": "acetylacetonate, C5H7O2"}, "about": "One reaction of two uncharged molecules in the gas. The first is a precursor for atomic layer or chemical vapour deposition, a fragment of one or the product of its earlier exchanges, and the other a co-reactant, etchant, by-product or radical that it may meet. Such reactions run where doses overlap, and are only analogues of those on a surface. The reaction was listed by rule, so the same pair may react faster in another way, and its molecules may never have been made. Each is taken as a monomer, though some, such as BH3 and many of Al's, dimerise. Formulas show which atoms are joined, and no multiple bonds.", "method": {"program": "PySCF 2.15.1, in Gaussian basis sets with density fitting. Elements beyond Kr have scalar-relativistic core potentials, and lighter ones no relativity.", "search": "The learned potential OrbMol-v2 searched each molecule's shapes, conformers and spins. It sought the path from random guesses with the bonds half made, and by drawing the free molecules together, and followed each saddle down on both sides. Isomers of one complex are taken to interconvert freely.", "structures": "The lowest few forms of each molecule and the lowest path's saddles were relaxed in ωB97X-D3(BJ), in def2-TZVP with def2-SVP on C and H. So were that path's intermediates, and the reactants' complex and the deepest one where the potential binds them by over 34 kJ/mol, in one whole spin. That functional also gave the harmonic vibrations (by finite differences), the dipoles, the Mayer bond orders and the Hirshfeld charges, whose free atoms are spherical, spin-restricted Hartree–Fock ones.", "energies": "Single points on those structures in def2-TZVPD, with no counterpoise correction. ωB97M-V is the main method, and each molecule has the spin that is lowest in it. Open shells are unrestricted, and so is a singlet saddle, pair's complex or molecule with a partly filled d shell, where ωB97X-D3(BJ) finds that lower. Those states were tested for stability only in that functional, from which the others start. The d⁰ molecules of Cr, Ru and Os were tested too, unless a doubt says otherwise, but are taken as open shells only where all four functionals prefer that by 8 kJ/mol or more, since exact exchange favours it. Other singlet molecules are restricted and untested. r²SCAN has no exact exchange, and usually puts barriers too low. Spin–orbit coupling is left out, but for the levels of free O, OH and halogen atoms, which are from separate first-order PBE0 runs in our DFT code.", "thermal_terms": "Ideal gases at 1 bar, of rigid rotors with unscaled harmonic vibrations, each in one conformer. The entropy of modes under about 100 cm⁻¹ is damped by Grimme's formula. All the methods share these terms.", "rates": "Transition-state theory from the free reactants over each saddle, with Eckart's tunnelling. That is in series with their meeting, as hard spheres 5 Å across, and with the products' parting, by detailed balance with such a meeting (or for a single product, with its falling apart at kT/h). They're forward rates, in the limit of high pressure, with any complex in a steady state. An error of 10 kJ/mol changes one eightfold at 300 °C. The shared entropies' error can be tenfold too, and isn't in the spread."}, "known_errors": ["Against measurements on small molecules, ωB97M-V missed three of our five marks. Its reaction enthalpies are off by 7 kJ/mol on average (8%) in 27 cases with no transition metal, which passed, and by 20 (24%) in 14 with one, which missed. Its 16 rates of abstraction are off threefold on average, which passed. Its 12 other rates are off twentyfold, and their changes between like cases by 106%, which missed. The worst are its only two of transition metals: Ti(NMe2)4 with NH3 is ten million times too slow, for no known reason, and Fe(CO)4 with H2, which changes spin, 20,000 times too fast. Its 20 activation energies are off by 7 kJ/mol (42%), which missed. In that order CCSD(T), which lacks that Ti case, is off by 6%, 16%, elevenfold, eightfold and 21%. Four more cases have no calculated rate. Nearly all the rates are of silanes and germanes, and none is of Mo, W, Ru, Rh or Ir, nor of an exchange between centres, a silylation, an addition to an oxo or a transfer of O.", "In 47 random cases with a rate, most of them small, a separate search from other random starts gave one over ten times higher in 1 (2%), by 300,000 times, and over ten times lower in 2.", "DFT refines only the potential's lowest saddle for a stage, unless that fails. "], "molecules": {"Rh(C2H4)(acac)": {"spin": "singlet", "other_spins_over_it_kJ_mol": {"triplet": {"ωB97M-V": 33.1, "PW6B95-D3(BJ)": 39.2, "PBE0-D3(BJ)": 32.6, "r²SCAN-D4": 37.9}}, "charges_e": ["Rh +0.33"], "dipole_D": 1.58, "symmetry_number": 1}, "CH3OH": {"spin": "singlet", "reacting_bonds": ["O–H 0.96 Å, order 0.98"], "charges_e": ["O -0.26"], "dipole_D": 1.78, "symmetry_number": 1}, "RhH(C2H4)(CH3O)(acac)": {"spin": "singlet", "reacting_bonds": ["Rh–O 1.94 Å, order 0.78", "Rh–H 1.49 Å, order 0.94"], "charges_e": ["Rh +0.48"], "dipole_D": 3.65, "symmetry_number": 1}}, "the_parted_bond_in_the_product": "O–H 2.65 Å, order 0.02", "reaction_enthalpy_at_298_K_kJ_mol": {"ωB97M-V": -30.2, "PW6B95-D3(BJ)": -26.1, "PBE0-D3(BJ)": -31.8, "r²SCAN-D4": -70.2, "range": "44.1 kJ/mol, 111% of their mean size", "signs": "agree"}, "of_which_zero_point_kJ_mol": 0.2, "reaction_entropy_at_298_K_J_mol_K": -169.8, "ωB97M-V_reaction_free_energy_at_1_bar_kJ_mol": {"100 °C": 33.6, "200 °C": 50.9, "300 °C": 68.1, "400 °C": 85.0}, "paths": [{"whole_spin": "singlet", "tries": 208, "path": "The lowest found. A lower one may exist.", "stages": [{"saddle_between": "the reactants' complex and the product, by descents on the potential, whose saddle is like this one", "imaginary_mode_cm-1": "993i", "enthalpy_over_the_free_reactants_at_298_K_kJ_mol": {"ωB97M-V": 11.5, "PW6B95-D3(BJ)": 11.1, "PBE0-D3(BJ)": 4.1, "r²SCAN-D4": -32.6, "range": "44.1 kJ/mol, 297% of their mean size", "signs": "differ"}, "of_which_zero_point_kJ_mol": -3.4, "entropy_at_298_K_J_mol_K": -175.4, "parting": ["O–H 1.53 Å, order 0.26"], "forming": ["Rh–O 2.02 Å, order 0.57", "Rh–H 1.52 Å, order 0.73"], "charge_on_the_first_reactants_atoms_e": 0.19, "structure_Å": "Rh 0.00 0.00 0.00; C -1.00 1.75 -0.65; H -1.06 1.68 -1.75; H -0.46 2.61 -0.24; C -1.88 1.03 0.15; H -2.05 1.33 1.18; H -2.63 0.37 -0.30; C -1.19 -2.77 -3.07; H -0.80 -3.74 -3.41; H -1.18 -2.06 -3.92; H -2.24 -2.89 -2.75; C -0.39 -2.19 -1.93; O -0.81 -1.06 -1.52; C 0.71 -2.90 -1.43; H 0.93 -3.86 -1.89; C 1.58 -2.46 -0.41; C 2.74 -3.33 0.00; H 2.66 -3.55 1.07; H 2.79 -4.27 -0.57; H 3.68 -2.76 -0.15; O 1.49 -1.36 0.23; C 1.89 0.76 2.13; H 2.12 1.50 2.91; H 1.82 -0.24 2.60; H 2.73 0.73 1.41; O 0.68 1.15 1.51; H -0.33 0.00 1.48"}], "lowest_complexes_found": [{"what": "the reactants' complex", "enthalpy_over_the_free_reactants_at_298_K_kJ_mol": {"ωB97M-V": -102.5, "PW6B95-D3(BJ)": -95.1, "PBE0-D3(BJ)": -96.3, "r²SCAN-D4": -107.3, "range": "12.2 kJ/mol, 12% of their mean size", "signs": "agree"}, "entropy_at_298_K_J_mol_K": -163.2, "parting": ["O–H 0.97 Å, order 0.94"], "forming": ["Rh–O 2.13 Å, order 0.35", "Rh–H 2.51 Å, order 0.00"], "charge_on_the_first_reactants_atoms_e": -0.19}]}], "rates": {"°C": [100, 200, 300, 400], "log10_rate_constant_cm3_per_molecule_and_s": {"ωB97M-V": [-16.9, -16.5, -16.2, -15.9], "PW6B95-D3(BJ)": [-16.9, -16.5, -16.1, -15.9], "PBE0-D3(BJ)": [-15.9, -15.7, -15.5, -15.3], "r²SCAN-D4": [-11.0, -11.8, -12.3, -12.6], "range": [5.9, 4.7, 3.9, 3.3]}, "ωB97M-V_log10_chance_per_collision": [-7.6, -7.2, -6.9, -6.7], "ωB97M-V_limited_at_300_°C_by": "a saddle", "ωB97M-V_tunnelling_factor_at_the_highest_saddle": [1.9, 1.5, 1.3, 1.2]}, "doubts": ["A single product has to lose its energy in collisions, so at a reactor's low pressure the rate can be far lower, or the product may fall apart in another way."], "run_times": ["search over shapes, conformers and spins, with the learned potential OrbMol-v2, 2 runs (6 to 21 atoms): 12 to 115 s each on 4 vCPUs (AMD EPYC).", "ωB97X-D3(BJ) relaxations and vibrations, and single points in four functionals, in PySCF (21 atoms): 4,312 s on 8 vCPUs (AMD EPYC).", "ωB97X-D3(BJ) relaxations and vibrations, and single points in four functionals, in PySCF (6 atoms): 31 s on 4 vCPUs (AMD EPYC).", "search over shapes, conformers and spins, with the learned potential OrbMol-v2 (27 atoms): 139 s on 16 vCPUs (AMD EPYC).", "ωB97X-D3(BJ) relaxations and vibrations, and single points in four functionals, in PySCF (27 atoms): 3,324 s on 16 vCPUs (AMD EPYC).", "search for a reaction's path, with the learned potential OrbMol-v2, 2 runs (27 atoms): 1,094 to 1,545 s each on 16 vCPUs (AMD EPYC).", "ωB97X-D3(BJ) saddle search and vibrations, and single points in four functionals, in PySCF (27 atoms): 2,203 s on 16 vCPUs (AMD EPYC).", "ωB97X-D3(BJ) relaxation of a complex, its vibrations, and single points in four functionals, in PySCF (27 atoms): 2,876 s on 16 vCPUs (AMD EPYC)."]}